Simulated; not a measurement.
{"formula": "Ca6Zn2N", "space_group": "P2_1/c", "property": "plasma frequency and Fermi velocity", "method": {"name": "r²SCAN", "program": "The DFT code and BoltzTraP2 26.3.1", "known_error": "In our tests on 28 metals, its plasma frequencies missed the measured ones by 13% in the median and were mostly too high, most of all in the magnets Fe and FeSn, at 1.7 and 2.6 times the measured."}, "notes": ["BoltzTraP2 interpolated the bands from 888 irreducible k-points. The sums over the Fermi surface are at 300 K, without spin–orbit coupling. The plasma frequency is Drude's, unscreened. All electrons are taken to have one mean free path λ, which isn't calculated. Correlations that make electrons heavier are left out.", "These are the figures of the magnetic order that is given, and can change much with that order."], "caution": "The crystal's structure or ground state is in some doubt; see the notes after the results.", "structure": {"cell": {"a": 6.978, "b": 7.278, "c": 12.012, "beta": 124.5}, "sites": [["Ca", "4e", 0.1482, 0.0163, 0.2352], ["Ca", "4e", 0.2235, 0.7218, 0.0432], ["Ca", "4e", 0.3241, 0.1854, 0.0424], ["Zn", "4e", 0.27, 0.065, 0.7494], ["N", "2a", 0, 0, 0]], "relaxed_in": "r²SCAN", "starting_structure": "a guess, made by putting other elements into a known structure and scaling its cell"}, "values": {"plasma_frequency_eV": 2.63, "rms_fermi_velocity_1e5_m_per_s": 3.43, "resistivity_times_mean_free_path_1e-16_ohm_m2": 26.4, "lowest_plasma_frequency_eV": 2.55, "highest_plasma_frequency_eV": 2.76, "resistivity_times_mean_free_path_along_best_axis_1e-16_ohm_m2": 24.6, "resistivity_times_mean_free_path_along_worst_axis_1e-16_ohm_m2": 27.8, "spin_polarisation_of_current_percent": -27}, "ground_state": {"method": "r²SCAN", "program": "dft", "energy_above_hull_meV_per_atom": 8, "magnetic_order": "ferromagnetic", "kind_of_order_is_decided_in_this_method": false}, "notes_on_the_results": {"notes": ["The plasma frequency is 2.76 eV at 16° from the normal to the ab plane, 2.58 at 16° from a and 2.55 along b, with a root mean square of 2.63.", "The resistivity times λ is 24.6 × 10⁻¹⁶ Ω m² at 15° from c, 27.0 at 15° from the normal to the bc plane and 27.8 along b, with a harmonic mean of 26.4.", "The mean plasma frequency is 1.59 eV for the majority spin and 2.09 eV for the minority spin, which add in squares. In these sums the two spins have 0.36 and 0.27 states per eV and atom, with root-mean-square velocities of 2.76 and 4.14 × 10⁵ m/s. With one relaxation time, the current's spin polarisation is 27%, in favour of the minority spin.", "The remaining notes are on the crystal's structure and ground state.", "The magnetic order is undecided, since the lowest states are too close to rank with confidence. DFT often gives a metal weak moments that the real one lacks, so this one's may not be real."]}, "run_times": {"this_property": ["r²SCAN single point with band energies, 8 runs (18 atoms, 200 k-points, spin-polarised): from 90 s (bands at 444 k-points) to 4.7 min (bands at 320 k-points) on 16 vCPUs, summing to 23 min.", "BoltzTraP2, band interpolation and Boltzmann transport, 4 runs (18 atoms, 15 bands): from 3 s (48 irreducible k-points) to 6 s (888 irreducible k-points) on 4 vCPUs (AMD EPYC), summing to 17 s.", "Together these used 6.1 vCPU-hours."]}}